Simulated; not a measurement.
{"series": "Ordered monolayers: R–PO(OH)₂ → RPO₃H* + ½ H₂; bare Pt(111); 5.00 molecules per nm²", "what_changes": "the tail", "about": "These values are gathered from the members' own records, and the series may have further members that aren't given here. A pair of members is compared in the methods that have both. The methods disagree on it if two put it in opposite orders, each by more than any stated margin, and it's otherwise too close to tell if one is within that margin. Signs are counted likewise. A percentage is null where the mean size is within the margin. Agreement between methods doesn't show that they're right.", "quantities": [{"quantity": "the energy of the equation, per molecule, in eV", "methods_and_checks": ["Plane-wave PAW DFT in VASP 6.6.1, at 0 K with no vibrations. rev-vdW-DF2 relaxed the structures, and r²SCAN+rVV10, optB88-vdW and BEEF-vdW are single points on those. These calculations missed our marks against measured monolayers, as their changes of work function are off by 69 to 87%, mostly too negative, and their energies are unchecked. A second, harder search of 55 random layers found a packing over 0.1 eV lower for 3 of them, by up to 0.3 eV (16%). It moved their changes of work function, which depend strongly on the packing, by about 0.14 eV (12%) on average, and by up to 1.6 eV."], "members": [{"member": "R = ethyl", "note": "One of the face's Pt has moved by 0.9 Å under the layer, and the values include that change of the face.", "rev-vdW-DF2": -0.91, "r²SCAN+rVV10": -1.16, "optB88-vdW": -1.11, "BEEF-vdW": -0.31}, {"member": "R = butyl", "note": "One of the face's Pt has moved by 1.0 Å under the layer, and the values include that change of the face.", "rev-vdW-DF2": -1.05, "r²SCAN+rVV10": -1.31, "optB88-vdW": -1.33, "BEEF-vdW": -0.41}, {"member": "R = phenyl", "note": "One of the face's Pt has moved by 1.2 Å under the layer, and the values include that change of the face.", "rev-vdW-DF2": -1.15, "r²SCAN+rVV10": -1.45, "optB88-vdW": -1.43, "BEEF-vdW": -0.4}, {"member": "R = benzyl", "note": "This layer is overcrowded: in rev-vdW-DF2 that of 4.28 per nm², at -1.08 eV a molecule, is lower even per area.", "rev-vdW-DF2": -0.91, "r²SCAN+rVV10": -1.15, "optB88-vdW": -1.17, "BEEF-vdW": -0.11}, {"member": "R = octyl", "note": "One of the face's Pt has moved by 1.0 Å under the layer, and the values include that change of the face.", "rev-vdW-DF2": -1.39, "r²SCAN+rVV10": -1.66, "optB88-vdW": -1.81, "BEEF-vdW": -0.64}, {"member": "R = 11-aminoundecyl", "note": "One of the face's Pt has moved by 1.0 Å under the layer, and the values include that change of the face.", "rev-vdW-DF2": -1.73, "r²SCAN+rVV10": -2.03, "optB88-vdW": -2.28, "BEEF-vdW": -0.85}, {"member": "R = 11-hydroxyundecyl", "note": "One of the face's Pt has moved by 1.0 Å under the layer, and the values include that change of the face.", "rev-vdW-DF2": -1.73, "r²SCAN+rVV10": -2.03, "optB88-vdW": -2.28, "BEEF-vdW": -0.87}, {"member": "R = undec-10-enyl", "note": "One of the face's Pt has moved by 0.8 Å under the layer, and the values include that change of the face.", "rev-vdW-DF2": -1.59, "r²SCAN+rVV10": -1.87, "optB88-vdW": -2.1, "BEEF-vdW": -0.8}, {"member": "R = undecyl", "note": "One of the face's Pt has moved by 0.9 Å under the layer, and the values include that change of the face.", "rev-vdW-DF2": -1.64, "r²SCAN+rVV10": -1.92, "optB88-vdW": -2.16, "BEEF-vdW": -0.8}, {"member": "R = 12,12,12-trifluorododecyl", "note": "One of the face's Pt has moved by 0.9 Å under the layer, and the values include that change of the face.", "rev-vdW-DF2": -1.7, "r²SCAN+rVV10": -2.02, "optB88-vdW": -2.3, "BEEF-vdW": -0.87}, {"member": "R = biphenyl-4-yl", "note": "One of the face's Pt has moved by 1.2 Å under the layer, and the values include that change of the face.", "rev-vdW-DF2": -1.39, "r²SCAN+rVV10": -1.71, "optB88-vdW": -1.82, "BEEF-vdW": -0.48}, {"member": "R = dodecyl", "note": "One of the face's Pt has moved by 1.0 Å under the layer, and the values include that change of the face.", "rev-vdW-DF2": -1.7, "r²SCAN+rVV10": -1.99, "optB88-vdW": -2.27, "BEEF-vdW": -0.84}, {"member": "R = octadecyl", "note": "One of the face's Pt has moved by 1.0 Å under the layer, and the values include that change of the face.", "rev-vdW-DF2": -2.18, "r²SCAN+rVV10": -2.48, "optB88-vdW": -2.96, "BEEF-vdW": -1.16}], "agreement": {"margin": 0.1, "all methods": {"on_each_member's_sign": {"agree": 13, "disagree": 0}, "on_each_pair's_order": {"agree": 56, "disagree": 0, "too_close_to_tell": 22}}, "r²SCAN+rVV10 against rev-vdW-DF2": {"on_each_member's_sign": {"agree": 13, "disagree": 0}, "on_each_pair's_order": {"agree": 64, "disagree": 0, "too_close_to_tell": 14}, "mean_difference": -0.285, "mean_absolute_difference_as_percent_of_the_mean_size": 19.5, "mean_absolute_difference_in_changes_between_members_as_percent_of_their_mean_size": 6.7}, "optB88-vdW against rev-vdW-DF2": {"on_each_member's_sign": {"agree": 13, "disagree": 0}, "on_each_pair's_order": {"agree": 64, "disagree": 0, "too_close_to_tell": 14}, "mean_difference": -0.458, "mean_absolute_difference_as_percent_of_the_mean_size": 31.2, "mean_absolute_difference_in_changes_between_members_as_percent_of_their_mean_size": 44.2}, "BEEF-vdW against rev-vdW-DF2": {"on_each_member's_sign": {"agree": 13, "disagree": 0}, "on_each_pair's_order": {"agree": 56, "disagree": 0, "too_close_to_tell": 22}, "mean_difference": 0.81, "mean_absolute_difference_as_percent_of_the_mean_size": 55.2, "mean_absolute_difference_in_changes_between_members_as_percent_of_their_mean_size": 28.9}}}, {"quantity": "the change of work function, in eV", "methods_and_checks": ["Plane-wave PAW DFT in VASP 6.6.1, at 0 K with no vibrations. rev-vdW-DF2 relaxed the structures, and r²SCAN+rVV10, optB88-vdW and BEEF-vdW are single points on those. These calculations missed our marks against measured monolayers, as their changes of work function are off by 69 to 87%, mostly too negative, and their energies are unchecked. A second, harder search of 55 random layers found a packing over 0.1 eV lower for 3 of them, by up to 0.3 eV (16%). It moved their changes of work function, which depend strongly on the packing, by about 0.14 eV (12%) on average, and by up to 1.6 eV."], "members": [{"member": "R = ethyl", "note": "One of the face's Pt has moved by 0.9 Å under the layer, and the values include that change of the face.", "rev-vdW-DF2": -2.38, "r²SCAN+rVV10": -2.32, "optB88-vdW": -2.35, "BEEF-vdW": -2.17}, {"member": "R = butyl", "note": "One of the face's Pt has moved by 1.0 Å under the layer, and the values include that change of the face.", "rev-vdW-DF2": -2.35, "r²SCAN+rVV10": -2.29, "optB88-vdW": -2.28, "BEEF-vdW": -2.15}, {"member": "R = phenyl", "note": "One of the face's Pt has moved by 1.2 Å under the layer, and the values include that change of the face.", "rev-vdW-DF2": -2.63, "r²SCAN+rVV10": -2.59, "optB88-vdW": -2.59, "BEEF-vdW": -2.43}, {"member": "R = benzyl", "note": "This layer is overcrowded: in rev-vdW-DF2 that of 4.28 per nm², at -1.08 eV a molecule, is lower even per area.", "rev-vdW-DF2": -1.92, "r²SCAN+rVV10": -1.87, "optB88-vdW": -1.87, "BEEF-vdW": -1.73}, {"member": "R = octyl", "note": "One of the face's Pt has moved by 1.0 Å under the layer, and the values include that change of the face.", "rev-vdW-DF2": -2.33, "r²SCAN+rVV10": -2.26, "optB88-vdW": -2.27, "BEEF-vdW": -2.12}, {"member": "R = 11-aminoundecyl", "note": "One of the face's Pt has moved by 1.0 Å under the layer, and the values include that change of the face.", "rev-vdW-DF2": -3.25, "r²SCAN+rVV10": -3.2, "optB88-vdW": -3.18, "BEEF-vdW": -3.0}, {"member": "R = 11-hydroxyundecyl", "note": "One of the face's Pt has moved by 1.0 Å under the layer, and the values include that change of the face.", "rev-vdW-DF2": -1.96, "r²SCAN+rVV10": -1.91, "optB88-vdW": -1.9, "BEEF-vdW": -1.74}, {"member": "R = undec-10-enyl", "note": "One of the face's Pt has moved by 0.8 Å under the layer, and the values include that change of the face.", "rev-vdW-DF2": -1.93, "r²SCAN+rVV10": -1.86, "optB88-vdW": -1.88, "BEEF-vdW": -1.72}, {"member": "R = undecyl", "note": "One of the face's Pt has moved by 0.9 Å under the layer, and the values include that change of the face.", "rev-vdW-DF2": -2.28, "r²SCAN+rVV10": -2.22, "optB88-vdW": -2.23, "BEEF-vdW": -2.07}, {"member": "R = 12,12,12-trifluorododecyl", "note": "One of the face's Pt has moved by 0.9 Å under the layer, and the values include that change of the face.", "rev-vdW-DF2": -0.46, "r²SCAN+rVV10": -0.39, "optB88-vdW": -0.4, "BEEF-vdW": -0.24}, {"member": "R = biphenyl-4-yl", "note": "One of the face's Pt has moved by 1.2 Å under the layer, and the values include that change of the face.", "rev-vdW-DF2": -2.75, "r²SCAN+rVV10": -2.71, "optB88-vdW": -2.71, "BEEF-vdW": -2.54}, {"member": "R = dodecyl", "note": "One of the face's Pt has moved by 1.0 Å under the layer, and the values include that change of the face.", "rev-vdW-DF2": -2.36, "r²SCAN+rVV10": -2.3, "optB88-vdW": -2.3, "BEEF-vdW": -2.15}, {"member": "R = octadecyl", "note": "One of the face's Pt has moved by 1.0 Å under the layer, and the values include that change of the face.", "rev-vdW-DF2": -2.35, "r²SCAN+rVV10": -2.29, "optB88-vdW": -2.28, "BEEF-vdW": -2.15}], "agreement": {"margin": 0.3, "all methods": {"on_each_member's_sign": {"agree": 12, "disagree": 0, "too_close_to_tell": 1}, "on_each_pair's_order": {"agree": 54, "disagree": 0, "too_close_to_tell": 24}}, "r²SCAN+rVV10 against rev-vdW-DF2": {"on_each_member's_sign": {"agree": 13, "disagree": 0}, "on_each_pair's_order": {"agree": 54, "disagree": 0, "too_close_to_tell": 24}, "mean_difference": 0.0569, "mean_absolute_difference_as_percent_of_the_mean_size": 2.6, "mean_absolute_difference_in_changes_between_members_as_percent_of_their_mean_size": 1.8}, "optB88-vdW against rev-vdW-DF2": {"on_each_member's_sign": {"agree": 13, "disagree": 0}, "on_each_pair's_order": {"agree": 54, "disagree": 0, "too_close_to_tell": 24}, "mean_difference": 0.0546, "mean_absolute_difference_as_percent_of_the_mean_size": 2.5, "mean_absolute_difference_in_changes_between_members_as_percent_of_their_mean_size": 2.3}, "BEEF-vdW against rev-vdW-DF2": {"on_each_member's_sign": {"agree": 12, "disagree": 0, "too_close_to_tell": 1}, "on_each_pair's_order": {"agree": 54, "disagree": 0, "too_close_to_tell": 24}, "mean_difference": 0.211, "mean_absolute_difference_as_percent_of_the_mean_size": 9.5, "mean_absolute_difference_in_changes_between_members_as_percent_of_their_mean_size": 2.3}}}]}